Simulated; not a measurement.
{"formula": "Ca2YPt7P3", "space_group": "I-4m2", "property": "orbital make-up of the electronic states", "method": {"name": "r²SCAN, with Löwdin's projections of the states", "program": "our DFT code", "known_error": "In our tests on 61 crystals, our DFT code and VASP agreed within 0.05 eV on a centre and 1 point on a share nine times in ten, but another choice of orbitals often changes a share by 10 to 60% of itself, and typically moves a centre by 0.1 eV, or by 0.3 for an early metal's d and 0.7 for a metal's p."}, "notes": ["Our DFT code projects the states on free atoms' orbitals, made orthogonal by Löwdin's method, and our own script averages over energy, so counts and shares are approximate.", "A shell's centre is the mean energy of the middle 80% of its filled states, over all its element's atoms, and its marks are the means around their 10% and 90% points. Its count includes its share of the bonds, so a formally empty shell has one too.", "Energies are from the Fermi level, and states are counted down to −12 eV, or −17 for Y 4d and P 3p. A shell may have gaps between its marks, so its centre is a mean and needn't be a level. Weight in a distant band can pull a mark far out, and the centre too.", "Densities of states are of both spins, and are converged to about 5%, except beside narrow peaks and in dips. Those at the Fermi level are averaged over about 0.1 eV, so beside a steep edge they take in its tail.", "The rest of the states lies in shells that aren't named, such as most elements' outer s, or in no orbital, as between the atoms. Most metals' empty p shells aren't projected on, so their neighbours' counts and shares take in part of that weight.", "The empty d shell of Ca is projected on for the shares, and not for the counts.", "The d shells of Ca and Y are wide enough to take in part of the neighbours' states, so their weight in the filled states and at the Fermi level can be too high.", "These states are calculated without spin–orbit coupling, which would split Pt 5d."], "values": {"filled_shells": {"Y 4d": {"electrons_per_atom": 2.2, "centre_eV": -3.77, "lower_mark_eV": -6.2, "upper_mark_eV": -1.2}, "Pt 5d": {"electrons_per_atom": 8.9, "centre_eV": -3.81, "lower_mark_eV": -6.1, "upper_mark_eV": -1.9}, "P 3p": {"electrons_per_atom": 3.8, "centre_eV": -4.94, "lower_mark_eV": -7.3, "upper_mark_eV": -0.9}}, "states_at_the_fermi_level_per_eV_per_atom": 0.31, "mean_states_per_eV_per_atom_in_ranges_from_the_fermi_level": {"−1.5 to 0 eV": 0.39, "−0.3 to 0 eV": 0.32, "0 to 0.3 eV": 0.31, "0 to 1.5 eV": 0.31}, "shares_at_the_fermi_level_percent": {"Pt 5d": 50, "P 3p": 23, "Ca 3d": 8, "Y 4d": 4, "the rest": 16}, "states_at_the_fermi_level_per_eV_per_atom_of_its_element": {"Ca 3d": 0.16, "Y 4d": 0.15, "Pt 5d": 0.29, "P 3p": 0.3}}, "structure": {"cell": {"a": 4.085, "c": 27.319}, "sites": [["Ca", "4e", 0, 0, 0.1688], ["Y", "2a", 0, 0, 0], ["Pt", "2b", 0, 0, 0.5], ["Pt", "4e", 0, 0, 0.2914], ["Pt", "4f", 0, 0.5, 0.0769], ["Pt", "4f", 0, 0.5, 0.5782], ["P", "2c", 0, 0.5, 0.25], ["P", "4e", 0, 0, 0.375]], "relaxed_in": "r²SCAN", "starting_structure": "a guess, made by putting other elements into another crystal's structure, and relaxing or resizing it with learned potentials"}, "ground_state": {"method": "r²SCAN", "program": "our DFT code", "energy_above_hull_meV_per_atom": 0, "magnetic_order": "none"}, "notes_on_the_results": {"notes": ["Within 1.5 eV of the Fermi level the density of states, per eV and atom and averaged over about 0.1 eV, is highest (0.53) at −1.10 eV. Within 1.5 eV of the Fermi level it is lowest (0.23) at +0.80 eV."]}, "run_times": {"this_property": ["Our DFT code, r²SCAN single point with density of states, 2 runs (13 atoms, 9×9×9 k-mesh, 16×16×16 k-mesh for the density of states): 80 to 83 s each on 16 vCPUs (AMD EPYC).", "Of these, the runs added for the analysis of the shells (methods run: r²SCAN) used 21 vCPU-minutes.", "Of these, the runs added for the analysis of the Fermi level (methods run: r²SCAN) used 22 vCPU-minutes.", "A calculation may also rest on runs that weren't added for it."]}}